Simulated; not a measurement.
{"title": "Diffusion of Ag through TiN, as an interstitial", "series": ["Ag in conducting nitrides, between the sites", "Guests in TiN, between the sites"], "method": "Plane-wave PAW DFT in our DFT code, in a neutral periodic cell of the ideal crystal, of fixed size, at 0 K, with no zero-point energy or spin–orbit coupling. The learned potential PET-OMat-S 1.0 proposed starting structures, and gives none of the values. r²SCAN relaxed them with quicker settings: a 2×2×2 k-mesh, a smearing of 0.2 eV, coarser grids, larger cores for a host's late metals, and plane waves that fade out around 390 eV. r²SCAN's energies are single points at those structures, on a 6×6×6 mesh (interpolated from a coarser one) with that cutoff at 510 eV and a search for lower electronic and magnetic states, and are extrapolated from a smearing of 0.1 eV to none. PBEsol, RPBE and optB86b-vdW gave single points on the coarse mesh, with spin only where r²SCAN has moments and with those structures stretched to each one's own lattice, and take r²SCAN's correction for the mesh. HSE06 did likewise at r²SCAN's lattice, for r²SCAN's lowest form and highest saddle alone, though a hybrid on so coarse a mesh is unreliable in a conductor.", "search": "The potential found 8 forms and tried 52 paths between them. r²SCAN then made 18 relaxations, screened the saddles that could matter by single points, and made 4 climbing-image elastic bands, from bent starts. No saddle's vibrations were calculated. The search lets the guest push out a host atom that stays near, but adds no other defect to the ideal crystal. This is diffusion through the perfect lattice, while in a real film grain boundaries are often much faster.", "definitions": "The migration barrier is the highest saddle of the lowest path found on which the guest can travel without end, over the defect's lowest form. The highest saddle over the guest's own element is the solution energy plus the barrier. The guest comes from face-centred cubic Ag. A relaxation volume is by how much the defect would swell a free crystal, and directions are on the conventional cell's three axes.", "known_errors": "Interstitials' barriers in compounds haven't been checked against measurements. In tests, a final mesh 1.6 times as dense moved 9 barriers by 0.01 eV on average (0.4% of their size, and 0.03 eV at most), and 21 vacancies' formation energies by 0.03 eV on average (1.4% of their size, and 0.13 eV at most). Cells of twice the size moved 14 barriers by 0.09 eV on average (3.0% of their size, and 0.39 eV at most), and 12 vacancies' formation energies by 0.07 eV on average (2.3% of their size, and 0.29 eV at most). VASP in our DFT code's place moved 7 barriers by 0.01 eV on average (0.3% of their size, and 0.02 eV at most), and 4 vacancies' formation energies by 0.01 eV on average (0.3% of their size, and 0.02 eV at most). The search can miss a lower path or form. Of 53 routes that a test searched again, twice as hard and with other potentials, 4 ended with a saddle or a resting form over 0.1 eV lower, and 2 with one that much higher, by up to 23% of the barrier. ", "host": {"name": "TiN", "structure": "rock salt", "space_group": "Fm-3m (225)", "r²SCAN lattice constants, Å": [4.232, 4.232, 4.232], "r²SCAN bulk modulus, GPa": 296, "supercell": "128 sites, at least 11.97 Å from their images", "formation energy, eV per atom": {"r²SCAN": -1.95, "PBEsol": -1.93, "RPBE": -1.52, "optB86b-vdW": -1.94}, "r²SCAN mean Bader charges, e": {"Ti": 1.83, "N": -1.83}, "r²SCAN chemical potentials, in eV from the pure elements'": {"Ti-rich (where N vacancies cost nothing)": {"Ti": -0.89, "N": -3.01}, "N-rich (where Ti vacancies cost nothing)": {"Ti": -3.11, "N": -0.8}}}, "values": {"migration barrier, eV": {"r²SCAN": 0.61, "PBEsol": 0.61, "RPBE": 0.57, "optB86b-vdW": 0.57, "HSE06": 0.63}, "solution energy, eV": {"r²SCAN": 12.66, "PBEsol": 12.56, "RPBE": 11.97, "optB86b-vdW": 12.42}, "highest saddle over the guest's own element, eV": {"r²SCAN": 13.28, "PBEsol": 13.17, "RPBE": 12.54, "optB86b-vdW": 12.99}, "directions": "That barrier is for travel in all three dimensions.", "agreement": "r²SCAN, PBEsol, RPBE and optB86b-vdW put the migration barrier from 0.57 to 0.61 eV, a spread of 7% of r²SCAN's value."}, "rates": {"about": "Each is log₁₀ of a rate in s⁻¹, as ν exp(−E/kT) with that functional's energy. ν is 2.4 THz, the frequency in a sine-shaped well of the limiting hop's r²SCAN height, length and mass. That leaves out the entropy and the number of equivalent hops, which can add two or more decades, and an error of 0.1 eV is 0.75 decades at 400 °C.", "one interstitial's passages over the highest saddle": {"100 °C": {"r²SCAN": 4.1, "PBEsol": 4.2, "RPBE": 4.6, "optB86b-vdW": 4.7}, "400 °C": {"r²SCAN": 7.8, "PBEsol": 7.8, "RPBE": 8.1, "optB86b-vdW": 8.1}, "800 °C": {"r²SCAN": 9.5, "PBEsol": 9.5, "RPBE": 9.7, "optB86b-vdW": 9.7}}}, "the lowest form, in r²SCAN": {"form": "The guest lies off the sites, 1.83 Å from the nearest.", "guest's nearest atoms' distances, Å": {"N": [2.07, 2.07, 2.07, 2.07], "Ti": [2.29, 2.29, 2.29, 2.29]}, "guest's Bader charge, e": 0.3, "guest's Bader volume, Å³": 11.5, "guest's moment, μB": 0.0, "relaxation volume, Å³": 27.4, "atoms around the guest (x y z from it, Å)": "N -1.20 1.19 1.19; N 1.19 1.19 -1.20; N 1.19 -1.20 1.19; N -1.19 -1.20 -1.20; Ti 1.32 1.32 1.32; Ti -1.32 1.32 -1.32; Ti -1.32 -1.33 1.32; Ti 1.32 -1.32 -1.32"}, "the highest saddle, in r²SCAN": {"on a hop in which": "the guest moves 2.12 Å", "guest's nearest atoms' distances, Å": {"N": [1.93, 1.93], "Ti": [2.2, 2.2]}, "guest's Bader charge, e": 0.28, "guest's Bader volume, Å³": 12.0, "guest's moment, μB": 0.0, "relaxation volume, Å³": 26.9, "atoms around the guest (x y z from it, Å)": "N 1.36 1.36 0.01; N -1.36 -1.36 -0.01; Ti -1.55 1.55 0.00; Ti 1.55 -1.55 0.00; N -1.12 1.12 -2.06; N 1.12 -1.12 -2.06; N -1.12 1.12 2.06; N 1.12 -1.12 2.06; Ti 1.11 1.11 -2.16; Ti -1.11 -1.11 2.16; Ti -1.12 -1.12 -2.16; Ti 1.12 1.12 2.16; Ti 1.12 3.29 0.00; Ti 3.29 1.12 0.00; Ti -3.29 -1.13 0.00; Ti -1.13 -3.29 0.00"}, "path": {"about": "Energies here are r²SCAN's with the quicker settings, over form A, which is the lowest with the final ones. These hops can be repeated without end, and each round advances the guest by 2.12 Å along [1 0 0] on average.", "forms": {"A": {"energy, eV": 0.0, "form": "The guest lies off the sites, 1.83 Å from the nearest."}}, "hops": [{"from": "A", "to": "A", "in which": "the guest moves 2.12 Å", "top, eV": 0.58}]}, "run_times": ["r²SCAN relaxation of the perfect supercell, in our DFT code (128 atoms): 56 s on 16 vCPUs (AMD EPYC).", "r²SCAN single points at the full cutoff, on the fine mesh with a search for lower electronic states, and on the coarse mesh, in our DFT code, 3 runs (128 to 129 atoms): 344 to 794 s each on 32 vCPUs (AMD EPYC, Intel Xeon).", "single points in PBEsol, RPBE, optB86b-vdW, in our DFT code, 2 runs (128 to 129 atoms): 128 to 489 s each on 8 vCPUs (AMD EPYC).", "relaxations of a reference crystal or molecule in each functional, in our DFT code, 8 runs (1 to 2 atoms): 6 to 14 s each on 8 vCPUs (AMD EPYC).", "a search for forms and paths with the learned potential PET-OMat-S 1.0, which only proposes structures (129 atoms): 1,358 s on 8 vCPUs (AMD EPYC).", "a stretch of the search for the lowest path, which is many r²SCAN relaxations and elastic bands, in our DFT code, 2 runs (129 atoms): 1,209 to 2,756 s each on 16 vCPUs (AMD EPYC).", "single points in HSE06, in our DFT code (129 atoms): 48 s on one H200."]}